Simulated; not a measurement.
{"formula": "La3Mg2Au3Sn", "space_group": "Amm2", "property": "orbital make-up of the electronic states", "method": {"name": "r²SCAN, with Löwdin's projections of the states", "program": "our DFT code", "known_error": "In our tests on 61 crystals, our DFT code and VASP agreed within 0.05 eV on a centre and 1 point on a share nine times in ten, but another choice of orbitals often changes a share by 10 to 60% of itself, and typically moves a centre by 0.1 eV, or by 0.3 for an early metal's d and 0.7 for a metal's p."}, "notes": ["Our DFT code projects the states on free atoms' orbitals, made orthogonal by Löwdin's method, and our own script averages over energy, so counts and shares are approximate.", "A shell's centre is the mean energy of the middle 80% of its filled states, over all its element's atoms, and its marks are the means around their 10% and 90% points. Its count includes its share of the bonds, so a formally empty shell has one too.", "Energies are from the Fermi level, and states are counted down to −12 eV, or −17 for La 5d, Sn 5s and Sn 5p. A shell may have gaps between its marks, so its centre is a mean and needn't be a level. Weight in a distant band can pull a mark far out, and the centre too.", "Densities of states are of both spins, and are converged to about 5%, except beside narrow peaks and in dips. Those at the Fermi level are averaged over about 0.1 eV, so beside a steep edge they take in its tail.", "The rest of the states lies in shells that aren't named, such as most elements' outer s, or in no orbital, as between the atoms. Most metals' empty p shells aren't projected on, so their neighbours' counts and shares take in part of that weight.", "The d shell of La is wide enough to take in part of the neighbours' states, so its weight in the filled states and at the Fermi level can be too high.", "The f shell of La is empty in the free atom, so its count is mixed in from other states, and its weight in the filled states and at the Fermi level depends much on the projection.", "These states are calculated without spin–orbit coupling, which would split Au 5d and Sn 5p."], "structure": {"cell": {"a": 4.36, "b": 13.253, "c": 7.892}, "sites": [["La", "2a", 0, 0, 0], ["La", "4d", 0, 0.2023, 0.3694], ["Mg", "4e", 0.5, 0.119, 0.6966], ["Au", "2a", 0, 0, 0.6049], ["Au", "4e", 0.5, 0.1722, 0.0642], ["Sn", "2b", 0.5, 0, 0.3395]], "relaxed_in": "r²SCAN", "starting_structure": "a guess, made by putting other elements into another crystal's structure, and relaxing or resizing it with learned potentials"}, "values": {"filled_shells": {"La 5d": {"electrons_per_atom": 2.3, "centre_eV": -2.2, "lower_mark_eV": -5.4, "upper_mark_eV": -0.3}, "La 4f": {"electrons_per_atom": 0.2, "centre_eV": -1.78, "lower_mark_eV": -5.1, "upper_mark_eV": -0.2}, "Au 5d": {"electrons_per_atom": 9.6, "centre_eV": -5.03, "lower_mark_eV": -5.4, "upper_mark_eV": -4.6}, "Sn 5s": {"electrons_per_atom": 1.5, "centre_eV": -7.19, "lower_mark_eV": -8.4, "upper_mark_eV": -3.3}, "Sn 5p": {"electrons_per_atom": 3.2, "centre_eV": -2.11, "lower_mark_eV": -5.4, "upper_mark_eV": -0.5}}, "states_at_the_fermi_level_per_eV_per_atom": 0.54, "mean_states_per_eV_per_atom_in_ranges_from_the_fermi_level": {"−1.5 to 0 eV": 0.59, "−0.3 to 0 eV": 0.59, "0 to 0.3 eV": 0.59, "0 to 1.5 eV": 0.71}, "shares_at_the_fermi_level_percent": {"La 5d": 54, "La 4f": 6, "Sn 5p": 6, "Au 5d": 3, "the rest": 31}, "states_at_the_fermi_level_per_eV_per_atom_of_its_element": {"La 5d": 0.87, "La 4f": 0.097, "Au 5d": 0.048, "Sn 5s": 0.019, "Sn 5p": 0.28}}, "ground_state": {"method": "r²SCAN", "program": "our DFT code", "energy_above_hull_meV_per_atom": 0, "magnetic_order": "none"}, "notes_on_the_results": {"notes": ["Within 1.5 eV of the Fermi level the density of states, per eV and atom and averaged over about 0.1 eV, is highest (1.01) at +1.15 eV. Within 1.5 eV of the Fermi level it is lowest (0.44) at the lower end of that range."]}, "run_times": {"this_property": ["Our DFT code, r²SCAN single point with density of states (9 atoms, 288 k-points, 1,500-point k-mesh for the density of states): 54 s on 16 vCPUs (AMD EPYC)."]}}